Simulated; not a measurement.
{"step": "HMe-amd* → Me-amd* + H*", "abbreviations": {"HMe-amd": "N,N'-dimethylacetamidine, C4H10N2", "Me-amd": "N,N'-dimethylacetamidinate, C4H9N2"}, "face": "CoSi₂(111)", "method": "r²SCAN+rVV10 single points in two plane-wave PAW programs, our DFT code and VASP 6.6.1 (at 600 eV, mostly on its GW or hard potentials, with real-space projectors and from a rough start in RPBE), on a saddle and the minima on its two sides, as rev-vdW-DF2 made them from a learned potential's path. They share the slab of 108 atoms, the k-mesh and the smearing. Both values are without spin, so that they can be compared. rev-vdW-DF2 found no moment at the saddle, though r²SCAN may have a lower, magnetic state. The minima needn't be the lowest states of the reactants and products, and a star marks what is adsorbed. This tests the programs, and says nothing of the functional's own error.", "bonded": {"before": "N to 1 Co and 1 Si", "top": "N to 1 Co and 1 Si; H to 1 Co", "after": "N to 1 Co and 1 Si; H to 1 Co and 1 Si"}, "top_above_the_minimum_before_it_eV": {"our DFT code": 0.465, "VASP": 0.462, "difference": "0.003 eV, 0.6% of their mean size"}, "top_above_the_minimum_after_it_eV": {"our DFT code": 0.223, "VASP": 0.215, "difference": "0.008 eV, 3.7% of their mean size"}, "run_times": ["r²SCAN+rVV10 single point on a slab in our DFT code, with a search for lower electronic states, 3 runs (124 atoms): 143 to 244 s each on 16 vCPUs (AMD EPYC)."]}